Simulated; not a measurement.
{"formula": "Mg9ZnGa2", "space_group": "P4/mmm", "property": "Bader charges", "method": {"name": "r²SCAN, with Bader's analysis of the density", "program": "our DFT code", "known_error": "In our tests on over 100 crystals, our DFT code's and VASP's mean charges of an element differed by 0.01 e in the median, and by about 0.3 e at most, in perchlorates, where our DFT code's match a calculation with all the electrons."}, "notes": ["Sites are numbered by element in the order of the structure's list, and are given only where an element's atoms differ by 0.05 e or more.", "A Bader charge is not an oxidation state: in a salt it's usually smaller, and in an alloy it also counts how the atoms share the space.", "Our own script averages the atoms' charges, and gives any maximum of the density on a bond between two like atoms of a non-metal or metalloid to those atoms.", "Electrons between the atoms, as in an electride, count as an atom's unless the density has a maximum there."], "structure": {"cell": {"a": 4.305, "c": 12.91}, "sites": [["Mg", "1a", 0, 0, 0], ["Mg", "2e", 0, 0.5, 0.5], ["Mg", "2g", 0, 0, 0.3332], ["Mg", "4i", 0, 0.5, 0.1662], ["Zn", "1c", 0.5, 0.5, 0], ["Ga", "2h", 0.5, 0.5, 0.3335]], "relaxed_in": "r²SCAN", "starting_structure": "a guess, made by putting other elements into a known structure and scaling its cell"}, "values": {"mean_charges_e": {"Mg": 1.15, "Zn": -2.53, "Ga": -3.55}, "charges_of_unlike_sites_e": {"Mg1": 1.14, "Mg2": 1.15, "Mg3": 1.23, "Mg4": 1.12}, "mean_basin_volumes_Å3": {"Mg": 10.1, "Zn": 40.5, "Ga": 50.4}, "electrons_outside_the_atoms_per_formula_unit": 0.72}, "ground_state": {"method": "r²SCAN", "program": "our DFT code", "energy_above_hull_meV_per_atom": 50, "magnetic_order": "none"}, "notes_on_the_results": {"notes": ["The density has maxima away from the nuclei, whose 0.72 electrons per formula unit belong to no atom.", "The basins leave out 3% of the cell, where the density is under 0.001 electrons per bohr³ or belongs to no atom."]}, "run_times": {"this_property": ["Our DFT code, r²SCAN single point with Bader charges (12 atoms, 384 k-points): 45 s on 4 vCPUs (AMD EPYC)."]}}